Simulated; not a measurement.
{"material": "P6₄22 TaSi₂(0001) on R-3 MgPSe₃(0001)", "family": "metals on semiconductors and insulators", "design": {"substrate": "MgPSe3", "film": "TaSi2", "fit": 1}, "method": "One abrupt interface between two stoichiometric slabs in vacuum, at 0 K, with the film strained to the substrate. Indices are on the axes of each space group's standard setting. Each crystal was relaxed beforehand in r²SCAN+rVV10 in VASP. The learned potential PET-MAD ranked its faces and endings, and with D3 chose the arrangement, and but for magnetic metals and some other magnets set the film's thinning and inner displacements and each slab's far face, which DFT holds as they are. r²SCAN+rVV10 in our DFT code (PAW, 480 eV, dipole correction) relaxed up to 6 Å on each side of the interface, and the same atoms of each slab alone, for up to three pairs of endings. The values are those of the pair with the highest work of separation less the cost of its two cuts, which is the potential's less what the bare slabs gain in DFT. Band edges are those of the unstrained bulk crystals in HSE06, plus any spin–orbit shift from r²SCAN in VASP, lined up by the atoms' potentials in each slab's middle, and followed to the interface along any field there.", "check_against_measurements": {"summary": "The barriers were compared with published measurements on 249 pairs, whatever face was measured and with a pair's two barriers related by its measured gap, and were 0.45 eV off for electrons and 0.53 for holes (root mean square), with the largest misses on wide gaps. Their differences between two substrates under one metal beat predicting none, though for electrons only narrowly without the gaps of over 5 eV, but those between two metals on one substrate didn't: they were 0.44 eV off against 0.38, though 70% of those measured at 0.2 eV or more had the right sign. The works were compared with those of 62 pairs, mostly from liquid drops on ceramics or glass and then raised by 28% (the median by which the solid metals' calculated surface energies exceed their liquids' measured surface tensions), and were 0.76 J/m² too high on average, most of all on nitrides, SiC and diamond, and their differences were worse than predicting none (1.04 against 0.54 J/m²). The dipole is unchecked. Where two metals' barriers were calculated to differ by 0.65 eV or more, the measured difference was typically a third of that, so a ranking of metals is the calculation's, and may not hold in real contacts. The 25 electron barriers that were calculated at 0.6 eV or less, with 1.5 eV or more for holes, were 0.5 eV too low on average. About a fifth of the library was added after this comparison: most of its magnets, ordered alloys and semimetals, every crystal of over 24 atoms, and those with Pr, Nd or a noble gas. Eleven electron barriers with those metals, seven of them Cr's, were then 0.77 eV off, or 0.43 without Cr on BN, which was 2.2 eV too low. Three more were stopped unfinished.", "properties": {"electron barrier": {"bar": "missed, with an error in a change of substrate of 0.63 eV, against a bar of 0.40 and 1.31 for predicting no change", "least_change_taken_as_resolved": "0.65 eV"}, "hole barrier": {"bar": "missed, with an error in a change of substrate of 0.80 eV, against a bar of 0.40 and 1.71 for predicting no change", "least_change_taken_as_resolved": "0.8 eV"}}, "failed": {"a barrier's change between two metals on one substrate": "an error of 0.44 eV, against a bar of 0.40 and 0.38 for predicting no change", "work of separation": "an error in a change of 1.04 J/m², against a bar of 0.45 and 0.54 for predicting no change"}}, "known_limit": "Against measurements of liquid metals on crystals with a gap, this method's works of separation did worse than predicting no change. They are those of ideal, clean faces, and can be many times the measured ones, above all on diamond, SiC and nitrides. Our DFT code often warns that a k-mesh, which is shifted off Γ, lacks the crystal's symmetry. For 107 bulk crystals with that warning, the HSE06 gaps were within 0.1 eV of VASP's. Its effect on the slabs is untested.", "warnings": ["Nothing tests how far the two crystals would react in time, or whether this interface could be grown. Other faces, endings or oxygen contents can give very different values."], "caution": "Some of these results are doubtful; see the notes after them.", "substrate": {"formula": "MgPSe3", "space_group": "R-3", "lattice_lengths_A": [6.392, 6.392, 20.19], "face": "(0001)", "cells_in_the_ending": 1, "outer_planes_before_relaxing": "Se₃, P at 0.6 Å, Mg₂ at 1.7 Å, P at 2.8 Å", "on_the_relaxed_bare_face": "each element's outermost atom lies at a depth of 0.0 Å for Se, 0.6 Å for P and 1.7 Å for Mg", "hse06_gap_eV": 3.0, "r2scan_rvv10_gap_without_spin_orbit_coupling_eV": 2.45, "spin_orbit_coupling_included": true, "bare_ionisation_energy_eV": 6.61, "bare_electron_affinity_eV": 3.61}, "film": {"formula": "TaSi2", "space_group": "P6_422", "lattice_lengths_A": [4.767, 4.767, 6.553], "face": "(0001)", "cells_in_the_ending": 1, "outer_planes_before_relaxing": "TaSi₂, TaSi₂ at 2.2 Å", "on_the_relaxed_bare_face": "each element's outermost atom lies at a depth of 0.0 Å for Si and 0.2 Å for Ta", "note": "The lattice lengths are the unstrained crystal's, and the bare levels the strained film's.", "bare_work_function_eV": 4.34}, "fit": "7 cells of TaSi₂(0001) on 4 of MgPSe₃(0001), with [5-4-10] along [1-210], in 141.5 Å² and 246 atoms; the film is strained by +1.4% and +1.4% in the plane and −0.4% along its normal", "values": {"electron_barrier_eV": 0.91, "hole_barrier_eV": 2.09, "work_of_separation_J_per_m2": 0.84, "shortest_distance_across_A": 2.43, "interface_dipole_eV": -0.18}, "standard_errors": {}, "definitions": {"electron_barrier_eV": "The substrate's conduction edge less the Fermi level.", "hole_barrier_eV": "The Fermi level less the substrate's valence edge.", "work_of_separation_J_per_m2": "The energy to part the interface into two relaxed slabs, with the film still strained.", "shortest_distance_across_A": "The shortest distance between an atom of the substrate and one of the film.", "interface_dipole_eV": "How far joining raises the film's levels against the substrate's, from where a common vacuum level puts them."}, "search": ["the learned potential PET-MAD, with D3's dispersion, relaxed 32 placings, and has a work of separation of 0.96 J/m² for this one", "MgPSe₃ ends, before relaxing and in one cell of its face, in Se₃, P at 0.6 Å, Mg₂ at 1.7 Å, P at 2.8 Å", "TaSi₂ ends, before relaxing and in one cell of its face, in TaSi₂, TaSi₂ at 2.2 Å", "TaSi₂ is chiral, and the search may have laid it in either hand"], "other_endings": [], "bonding": "shortest distance across 2.43 Å (Si–P, the film's atom first); contacts within 1.17 times their covalent radii and 0.7 Å of both atoms' shortest: Si–P 0.7 per nm² at 2.43 Å, Si–Se 1.4 per nm² at 2.45–2.49 Å, Ta–Se 4.9 per nm² at 2.62–2.92 Å", "structure": {"cell_A": [[12.784, 0.0, 0.0], [-6.392, 11.071, 0.0], [0.0, 0.0, 44.8]], "symbols": "Se Se Se P Mg Mg P Se Se Se Se Se Se P Mg Mg P Se Se Se Se Se Se P Mg Mg P Se Se Se Se Se Se P Mg Mg P Se Se Se Se Se Se P Mg Mg P Se Se Se Se Se Se P Mg Mg P Se Se Se Se Se Se P Mg Mg P Se Se Se Se Se Se P Mg Mg P Se Se Se Se Se Se P Mg Mg P Se Se Se Se Se Se P Mg Mg P Se Se Se Se Se Se P Mg Mg P Se Se Se Se Se Se P Mg Mg P Se Se Se Ta Si Si Ta Si Si Ta Si Si Ta Si Si Ta Si Si Ta Si Si Ta Si Si Ta Si Si Ta Si Si Ta Si Si Ta Si Si Ta Si Si Ta Si Si Ta Si Si Ta Si Si Ta Si Si Ta Si Si Ta Si Si Ta Si Si Ta Si Si Ta Si Si Ta Si Si Ta Si Si Ta Si Si Ta Si Si Ta Si Si Ta Si Si Ta Si Si Ta Si Si Ta Si Si Ta Si Si Ta Si Si Ta Si Si Ta Si Si Ta Si Si Ta Si Si Ta Si Si Ta Si Si Ta Si Si Ta Si Si Ta Si Si Ta Si Si", "substrate_atoms": 120, "positions_from_the_learned_potential_A": [[4.24, 3.67, 7.17], [4.25, 0.02, 7.16], [1.08, 1.84, 7.16], [3.19, 1.84, 7.77], [-0.0, 3.69, 8.87], [12.78, 0.0, 8.89], [3.2, 1.85, 9.98], [2.15, 0.02, 10.59], [2.13, 3.67, 10.59], [5.3, 1.86, 10.59], [1.04, 1.84, 13.87], [-2.12, 3.72, 13.87], [1.09, 5.51, 13.87], [0.0, 0.0, 14.48], [3.2, 1.85, 15.56], [0.0, 3.69, 15.61], [3.2, 5.54, 16.69], [2.16, 3.7, 17.3], [5.32, 1.82, 17.3], [2.11, 0.02, 17.3], [1.0, 5.39, 20.36], [0.91, 1.66, 20.67], [10.62, 3.56, 20.45], [-0.07, 3.58, 21.06], [3.09, 5.47, 22.01], [3.13, 1.79, 22.17], [-0.04, 3.76, 23.25], [11.48, 2.14, 24.21], [-1.1, 5.58, 23.76], [2.1, 3.75, 23.7], [1.05, 9.21, 7.17], [1.05, 5.55, 7.16], [-2.11, 7.37, 7.16], [-0.0, 7.38, 7.77], [-3.2, 9.23, 8.87], [9.58, 5.54, 8.89], [-0.0, 7.38, 9.98], [-1.05, 5.55, 10.59], [-1.06, 9.2, 10.59], [2.11, 7.39, 10.59], [-2.16, 7.37, 13.87], [-5.32, 9.26, 13.87], [-2.11, 11.05, 13.87], [-3.2, 5.54, 14.48], [-0.0, 7.38, 15.56], [-3.2, 9.23, 15.61], [-0.0, 11.07, 16.69], [-1.04, 9.23, 17.3], [2.12, 7.35, 17.3], [-1.09, 5.56, 17.3], [-2.15, 10.97, 20.64], [-2.18, 7.36, 20.48], [-5.27, 9.22, 21.07], [-3.09, 9.13, 21.42], [0.03, 10.99, 22.17], [0.01, 7.27, 22.02], [-2.89, 9.28, 23.61], [-3.81, 7.3, 24.23], [1.97, 0.68, 24.49], [-0.7, 9.03, 23.84], [10.64, 3.67, 7.17], [10.64, 0.02, 7.16], [7.48, 1.84, 7.16], [9.59, 1.84, 7.77], [6.39, 3.69, 8.87], [6.39, 0.0, 8.89], [9.59, 1.85, 9.98], [8.54, 0.02, 10.59], [8.52, 3.67, 10.59], [11.7, 1.86, 10.59], [7.43, 1.84, 13.87], [4.27, 3.72, 13.87], [7.48, 5.51, 13.87], [6.39, 0.0, 14.48], [9.59, 1.85, 15.56], [6.39, 3.69, 15.61], [9.59, 5.54, 16.69], [8.55, 3.7, 17.3], [11.71, 1.82, 17.3], [8.5, 0.02, 17.3], [7.36, 5.59, 20.64], [7.44, 1.84, 20.47], [4.27, 3.62, 20.47], [6.37, 3.67, 21.08], [9.61, 5.45, 22.07], [9.51, 1.79, 22.19], [6.44, 3.57, 23.26], [5.28, 1.81, 23.82], [5.54, 5.32, 24.28], [8.55, 3.55, 23.79], [7.44, 9.21, 7.17], [7.45, 5.55, 7.16], [4.28, 7.37, 7.16], [6.39, 7.38, 7.77], [3.19, 9.23, 8.87], [3.19, 5.54, 8.89], [6.39, 7.38, 9.98], [5.34, 5.55, 10.59], [5.33, 9.2, 10.59], [8.5, 7.39, 10.59], [4.23, 7.37, 13.87], [1.07, 9.26, 13.87], [4.28, 11.05, 13.87], [3.2, 5.54, 14.48], [6.39, 7.38, 15.56], [3.2, 9.23, 15.61], [6.39, 11.07, 16.69], [5.36, 9.23, 17.3], [8.51, 7.35, 17.3], [5.3, 5.56, 17.3], [4.33, 10.88, 21.08], [4.4, 7.44, 21.02], [1.29, 9.15, 20.67], [3.19, 9.12, 21.83], [0.01, 0.05, 22.77], [6.51, 7.34, 22.71], [3.01, 9.02, 24.29], [2.1, 6.87, 24.12], [8.31, 0.05, 24.26], [5.45, 9.21, 24.33], [6.8, 2.24, 37.52], [5.01, 4.39, 37.63], [8.58, 0.08, 37.64], [9.08, 1.45, 35.44], [6.27, 0.91, 35.44], [7.32, 3.58, 35.44], [0.86, 10.94, 33.29], [5.41, 1.92, 33.29], [8.18, 2.56, 33.29], [6.79, 2.24, 31.12], [4.92, 4.39, 31.12], [8.66, 0.09, 31.12], [9.08, 1.46, 28.97], [6.28, 0.92, 28.95], [7.31, 3.57, 28.96], [0.92, 10.98, 26.82], [5.48, 1.92, 26.75], [8.09, 2.6, 26.78], [1.32, 8.57, 37.52], [-0.47, 10.72, 37.63], [3.11, 6.41, 37.64], [3.6, 7.78, 35.44], [0.79, 7.24, 35.44], [1.84, 9.9, 35.44], [1.77, 6.2, 33.29], [-0.07, 8.25, 33.29], [2.7, 8.89, 33.29], [1.31, 8.57, 31.11], [-0.55, 10.73, 31.11], [3.18, 6.41, 31.12], [3.58, 7.81, 28.97], [0.79, 7.24, 28.93], [1.83, 9.91, 28.95], [1.78, 6.23, 26.78], [0.0, 8.27, 26.76], [2.67, 8.92, 26.73], [-3.25, 10.15, 37.52], [1.36, 1.23, 37.63], [-1.46, 7.99, 37.64], [-0.97, 9.36, 35.44], [-3.77, 8.82, 35.44], [3.67, 0.41, 35.44], [-2.79, 7.78, 33.29], [-4.64, 9.83, 33.29], [-1.87, 10.47, 33.29], [-3.24, 10.15, 31.11], [1.28, 1.25, 31.13], [-1.38, 7.99, 31.11], [-0.96, 9.36, 28.95], [-3.74, 8.79, 28.98], [3.68, 0.4, 28.94], [-2.87, 7.72, 26.83], [-4.58, 9.77, 26.84], [-1.94, 10.43, 26.78], [2.23, 3.82, 37.52], [0.45, 5.98, 37.63], [4.02, 1.67, 37.64], [4.51, 3.03, 35.44], [1.71, 2.49, 35.44], [2.75, 5.16, 35.44], [2.68, 1.45, 33.29], [0.84, 3.5, 33.29], [3.61, 4.14, 33.29], [2.23, 3.83, 31.11], [0.36, 5.99, 31.12], [4.1, 1.67, 31.12], [4.51, 3.04, 28.96], [1.72, 2.51, 28.96], [2.73, 5.16, 28.94], [2.65, 1.42, 26.82], [0.91, 3.54, 26.8], [3.47, 4.1, 26.79], [-2.34, 5.41, 37.52], [-4.12, 7.56, 37.63], [-0.55, 3.25, 37.64], [-0.05, 4.61, 35.44], [9.92, 4.07, 35.44], [-1.81, 6.74, 35.44], [10.9, 3.03, 33.29], [9.06, 5.08, 33.29], [-0.95, 5.72, 33.29], [-2.34, 5.4, 31.11], [-4.2, 7.55, 31.13], [-0.47, 3.26, 31.13], [-0.06, 4.62, 28.97], [9.94, 4.06, 28.95], [-1.81, 6.73, 28.94], [10.93, 2.97, 26.81], [9.14, 5.03, 26.81], [-1.02, 5.73, 26.74], [5.88, 6.99, 37.52], [4.1, 9.14, 37.63], [7.67, 4.83, 37.64], [8.16, 6.2, 35.44], [5.36, 5.65, 35.44], [6.41, 8.32, 35.44], [6.34, 4.61, 33.29], [4.5, 6.66, 33.29], [7.26, 7.31, 33.29], [5.88, 6.98, 31.13], [4.01, 9.14, 31.14], [7.75, 4.82, 31.13], [8.17, 6.17, 28.99], [5.34, 5.66, 28.97], [6.41, 8.31, 29.01], [6.31, 4.66, 26.85], [4.55, 6.71, 26.84], [7.14, 7.28, 26.89], [11.36, 0.66, 37.52], [9.58, 2.81, 37.63], [6.76, 9.57, 37.64], [-5.53, 10.94, 35.44], [4.45, 10.4, 35.44], [-0.9, 2.0, 35.44], [5.42, 9.36, 33.29], [9.97, 0.34, 33.29], [-0.04, 0.98, 33.29], [11.36, 0.66, 31.13], [9.49, 2.82, 31.13], [6.84, 9.58, 31.15], [-5.5, 10.93, 29.0], [4.45, 10.41, 29.0], [-0.9, 2.0, 28.98], [5.48, 9.38, 26.9], [10.11, 0.35, 26.86], [-0.1, 0.94, 26.89]], "relaxed_positions_A": [[4.24, 3.67, 7.17], [4.25, 0.02, 7.16], [1.08, 1.84, 7.16], [3.19, 1.84, 7.77], [-0.0, 3.69, 8.87], [12.78, 0.0, 8.89], [3.2, 1.85, 9.98], [2.15, 0.02, 10.59], [2.13, 3.67, 10.59], [5.3, 1.86, 10.59], [1.04, 1.84, 13.87], [-2.12, 3.72, 13.87], [1.09, 5.51, 13.87], [0.0, 0.0, 14.48], [3.2, 1.85, 15.56], [0.0, 3.69, 15.61], [3.2, 5.54, 16.69], [2.16, 3.7, 17.3], [5.32, 1.82, 17.3], [2.11, 0.02, 17.3], [0.99, 5.34, 20.44], [0.83, 1.59, 20.66], [10.56, 3.51, 20.43], [-0.14, 3.54, 21.08], [3.05, 5.42, 22.27], [3.14, 1.87, 21.91], [-0.13, 3.65, 23.27], [11.32, 2.08, 24.23], [-1.18, 5.52, 23.72], [2.03, 3.48, 23.76], [1.05, 9.21, 7.17], [1.05, 5.55, 7.16], [-2.11, 7.37, 7.16], [-0.0, 7.38, 7.77], [-3.2, 9.23, 8.87], [9.58, 5.54, 8.89], [-0.0, 7.38, 9.98], [-1.05, 5.55, 10.59], [-1.06, 9.2, 10.59], [2.11, 7.39, 10.59], [-2.16, 7.37, 13.87], [-5.32, 9.26, 13.87], [-2.11, 11.05, 13.87], [-3.2, 5.54, 14.48], [0.0, 7.38, 15.56], [-3.2, 9.23, 15.61], [0.0, 11.07, 16.69], [-1.04, 9.23, 17.3], [2.12, 7.35, 17.3], [-1.09, 5.56, 17.3], [-2.21, 10.93, 20.53], [-2.24, 7.35, 20.48], [-5.38, 9.17, 20.97], [-3.2, 9.13, 21.34], [-0.05, 10.95, 22.19], [-0.06, 7.26, 22.09], [-3.08, 9.33, 23.51], [-3.91, 7.32, 24.17], [1.5, 0.4, 24.99], [-0.91, 9.07, 23.85], [10.64, 3.67, 7.17], [10.64, 0.02, 7.16], [7.48, 1.84, 7.16], [9.59, 1.84, 7.77], [6.39, 3.69, 8.87], [6.39, 0.0, 8.89], [9.59, 1.85, 9.98], [8.54, 0.02, 10.59], [8.52, 3.67, 10.59], [11.7, 1.86, 10.59], [7.43, 1.84, 13.87], [4.27, 3.72, 13.87], [7.48, 5.51, 13.87], [6.39, 0.0, 14.48], [9.59, 1.85, 15.56], [6.39, 3.69, 15.61], [9.59, 5.54, 16.69], [8.55, 3.7, 17.3], [11.71, 1.82, 17.3], [8.5, 0.02, 17.3], [7.32, 5.55, 20.63], [7.35, 1.79, 20.44], [4.22, 3.75, 20.42], [6.32, 3.64, 21.08], [9.54, 5.41, 22.08], [9.4, 1.73, 22.23], [6.29, 3.55, 23.28], [5.14, 1.75, 23.79], [5.43, 5.32, 24.37], [8.41, 3.53, 23.79], [7.44, 9.21, 7.17], [7.45, 5.55, 7.16], [4.28, 7.37, 7.16], [6.39, 7.38, 7.77], [3.19, 9.23, 8.87], [3.19, 5.54, 8.89], [6.39, 7.38, 9.98], [5.34, 5.55, 10.59], [5.33, 9.2, 10.59], [8.5, 7.39, 10.59], [4.23, 7.37, 13.87], [1.07, 9.26, 13.87], [4.28, 11.05, 13.87], [3.2, 5.54, 14.48], [6.39, 7.38, 15.56], [3.2, 9.23, 15.61], [6.39, 11.07, 16.69], [5.36, 9.23, 17.3], [8.51, 7.35, 17.3], [5.3, 5.56, 17.3], [4.21, 10.85, 21.03], [4.29, 7.35, 21.05], [1.2, 9.1, 20.69], [3.11, 9.08, 21.83], [-0.14, -0.02, 22.72], [6.45, 7.27, 22.69], [3.0, 9.02, 24.31], [1.96, 6.9, 24.19], [8.23, 0.02, 24.23], [5.44, 9.12, 24.32], [6.88, 2.3, 37.63], [5.1, 4.45, 37.74], [8.67, 0.14, 37.74], [9.16, 1.51, 35.55], [6.35, 0.96, 35.55], [7.4, 3.63, 35.55], [0.94, 10.99, 33.4], [5.49, 1.97, 33.39], [8.26, 2.62, 33.4], [6.88, 2.3, 31.21], [5.0, 4.46, 31.21], [8.75, 0.13, 31.22], [9.16, 1.48, 29.04], [6.35, 0.96, 29.03], [7.42, 3.64, 29.03], [1.03, 11.04, 26.92], [5.84, 2.07, 26.85], [8.28, 2.7, 26.81], [1.4, 8.62, 37.63], [-0.38, 10.78, 37.74], [3.19, 6.46, 37.74], [3.68, 7.83, 35.55], [0.88, 7.29, 35.55], [1.92, 9.96, 35.55], [1.85, 6.25, 33.4], [0.01, 8.3, 33.39], [2.78, 8.94, 33.4], [1.39, 8.62, 31.2], [-0.48, 10.78, 31.21], [3.26, 6.46, 31.22], [3.67, 7.85, 29.04], [0.85, 7.25, 29.04], [1.93, 9.98, 29.04], [1.78, 6.25, 26.85], [0.32, 8.42, 26.91], [2.81, 9.03, 26.73], [-3.17, 10.2, 37.63], [1.44, 1.29, 37.74], [-1.38, 8.05, 37.74], [-0.89, 9.41, 35.55], [-3.69, 8.87, 35.55], [3.75, 0.47, 35.55], [-2.71, 7.83, 33.4], [-4.55, 9.88, 33.39], [-1.79, 10.52, 33.4], [-3.17, 10.21, 31.2], [1.36, 1.29, 31.21], [-1.3, 8.04, 31.2], [-0.87, 9.43, 28.99], [-3.66, 8.83, 29.03], [3.79, 0.49, 29.03], [-2.83, 7.75, 26.85], [-4.54, 9.78, 26.79], [-2.0, 10.51, 26.87], [2.31, 3.88, 37.63], [0.53, 6.03, 37.74], [4.1, 1.72, 37.74], [4.59, 3.09, 35.55], [1.79, 2.55, 35.55], [2.83, 5.21, 35.55], [2.77, 1.51, 33.4], [0.93, 3.56, 33.39], [3.69, 4.2, 33.4], [2.31, 3.88, 31.21], [0.43, 6.05, 31.23], [4.19, 1.73, 31.21], [4.6, 3.1, 29.0], [1.75, 2.57, 29.02], [2.83, 5.24, 29.02], [2.81, 1.56, 26.95], [0.85, 3.69, 26.82], [3.41, 4.14, 26.86], [-2.25, 5.46, 37.63], [-4.04, 7.61, 37.74], [-0.46, 3.3, 37.74], [0.03, 4.67, 35.55], [10.01, 4.13, 35.55], [-1.73, 6.79, 35.55], [10.98, 3.09, 33.4], [9.14, 5.14, 33.39], [-0.87, 5.78, 33.4], [-2.26, 5.46, 31.2], [-4.13, 7.64, 31.22], [-0.39, 3.28, 31.23], [-0.02, 4.67, 29.09], [10.0, 4.1, 29.0], [-1.73, 6.79, 28.97], [10.98, 2.94, 26.87], [9.12, 5.15, 26.82], [-1.02, 5.57, 26.8], [5.96, 7.04, 37.63], [4.18, 9.19, 37.74], [7.75, 4.88, 37.74], [8.25, 6.25, 35.55], [5.44, 5.71, 35.55], [6.49, 8.38, 35.55], [6.42, 4.67, 33.4], [4.58, 6.72, 33.39], [7.35, 7.36, 33.4], [5.96, 7.04, 31.21], [4.08, 9.2, 31.23], [7.83, 4.86, 31.23], [8.26, 6.23, 29.09], [5.4, 5.71, 29.02], [6.51, 8.38, 29.06], [6.44, 4.77, 26.9], [4.65, 6.8, 26.88], [7.28, 7.3, 26.91], [11.44, 0.72, 37.63], [9.66, 2.87, 37.74], [6.84, 9.63, 37.74], [-5.45, 10.99, 35.55], [4.53, 10.45, 35.55], [-0.82, 2.05, 35.55], [5.5, 9.41, 33.4], [10.06, 0.39, 33.39], [0.04, 1.03, 33.4], [11.44, 0.71, 31.22], [9.56, 2.88, 31.22], [6.93, 9.64, 31.22], [-5.4, 10.99, 28.99], [4.54, 10.43, 29.06], [-0.81, 2.05, 29.06], [5.51, 9.36, 26.94], [10.2, 0.36, 26.9], [0.01, 0.98, 26.85]], "largest_force_eV_per_A": 0.068}, "notes_on_the_results": {"warnings": ["The joined cell has rearranged, moving an atom of Se in MgPSe₃ by 1.2 Å, and another search could end elsewhere.", "The crystals have begun to react or mix, and the values include that. These atoms have lost at least half of their shortest bonds to their own crystal, and are bonded to the other: 1 Se of MgPSe₃ (from P to Si)."]}, "run_times": ["structure search with the learned potential PET-MAD and D3 (246 atoms): 332 s on 16 vCPUs (Intel Xeon).", "r²SCAN+rVV10 potentials and edges of a bulk crystal in our DFT code (10 atoms): 7 s on 16 vCPUs (AMD EPYC).", "HSE06 band edges of a bulk crystal in our DFT code (10 atoms): 19 s on 16 vCPUs (Intel Xeon).", "r²SCAN+rVV10 relaxation of a slab in our DFT code, 3 runs (120 to 246 atoms): 82 to 2,180 s each on 16 vCPUs (AMD EPYC).", "r²SCAN+rVV10 single point of a slab in our DFT code (246 atoms): 611 s on 60 vCPUs (Intel Xeon).", "r²SCAN+rVV10 single point of a slab in our DFT code, 2 runs (120 to 126 atoms): 164 to 271 s each on 16 vCPUs (AMD EPYC, Intel Xeon)."]}